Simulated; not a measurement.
{"formula": "Li2PtCl4", "space_group": "P4/mmm", "property": "effective masses", "method": {"name": "r²SCAN without spin–orbit coupling or phonons, as the bare bands' conductivity masses, averaged over each edge's carriers at 300 K", "program": "The DFT code and BoltzTraP2 26.3.1"}, "notes": ["A carrier's mass is the harmonic mean over directions.", "The distance to the next band is the least at one k-point, among the states within 0.1 eV of the edge.", "Spin–orbit coupling on its heavy atoms can change the masses markedly.", "The remaining notes are on the crystal's structure and ground state.", "In our tests on compounds of Rh, Ir, Pd, Pt or Au with oxygen or a halogen, the gap in r²SCAN was typically 30 to 50% narrower than HSE06's, which may itself be too wide."], "caution": "Some of these results are doubtful; see the notes after them.", "values": {"electron_mass_mₑ": 0.74, "electron_masses_by_direction_mₑ": {"in the ab plane": 0.52, "along c": 4.8}, "electron_density_of_states_mass_mₑ": 1.1, "effective_density_of_conduction_states_at_300_K_per_cm3": 2.7e+19, "conduction_bottom_at": "M", "distance_to_the_next_conduction_band_eV": 4.36, "hole_mass_mₑ": 0.98, "hole_masses_by_direction_mₑ": {"in the ab plane": 16, "along c": 0.34}, "hole_density_of_states_mass_mₑ": 3.3, "effective_density_of_valence_states_at_300_K_per_cm3": 1.5e+20, "valence_top_at": "A", "distance_to_the_next_valence_band_eV": 0.71}, "structure": {"cell": {"a": 6.589, "c": 3.493}, "sites": [["Li", "2e", 0, 0.5, 0.5], ["Pt", "1a", 0, 0, 0], ["Cl", "4j", 0.2467, 0.2467, 0]], "relaxed_in": "r²SCAN", "starting_structure": "a guess, made by putting other elements into another crystal's structure, and relaxing or resizing it with learned potentials"}, "ground_state": {"method": "r²SCAN", "program": "dft", "energy_above_hull_meV_per_atom": 149, "magnetic_order": "none"}, "notes_on_the_results": {"notes": ["The gap of these bands, 1.22 eV, is well under HSE06's with spin–orbit coupling, 2.32, so their edges may be other states than the real ones, or have other shapes.", "The remaining notes are on the crystal's structure and ground state.", "Another structure of this formula, one built by analogy with a form of Cs₂PtCl₄, in space group Cmcm, lies 60 meV per atom below the crystal."], "on_the_method": {"known_error": "These bands' gap is far from HSE06's, which our tests don't cover, and a light band's mass can then be off by a factor of two or more."}}, "run_times": {"this_property": ["r²SCAN single point with band energies, 2 runs (7 atoms, 72 k-points): 7 s (bands at 48 k-points) and 13 s (bands at 149 k-points) on 4 vCPUs (Intel Xeon).", "r²SCAN single point with band energies, 4 runs (7 atoms, 72 k-points): from 5 s to 8 s (both of those: bands at 320 k-points) on 16 vCPUs (Intel Xeon), summing to 26 s.", "BoltzTraP2, band interpolation and Boltzmann transport (7 atoms, 2 bands, 651 irreducible k-points): 24 s on 4 vCPUs (AMD EPYC).", "Together these used 9.9 vCPU-minutes."]}}